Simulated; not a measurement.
{"series": "Selective deposition: AlEt₃ [triethylaluminium] on a layer of aniline on each surface", "what_changes": "the surface", "about": "These values are gathered from the members' own records, and the series may have further members that aren't given here. A pair of members is compared in the methods that have both. The methods disagree on it if two put it in opposite orders, each by more than any stated margin, and it's otherwise too close to tell if one is within that margin. Signs are counted likewise. A percentage is null where the mean size is within the margin. Agreement between methods doesn't show that they're right.", "quantities": [{"quantity": "the whole precursor's adsorption energy on the full layer, in eV", "methods_and_checks": ["Plane-wave PAW DFT on slabs in the DFT code. Learned potentials proposed the structures, r²SCAN+rVV10 converged them, and any other method is a single point on those. Energies have no zero-point terms. Each member has the fastest of its searched reactions, by transition-state theory at 250 °C and 10 Pa, so the sort can change along the series. A product can fall back until its by-product leaves, or until a further step uses it up, which is assumed to take a second. An H atom that splits off an arriving molecule on a metal is assumed not to return. The layer is one packing in a small periodic cell, on an ideal slab, and a missing molecule repeats in every cell. A real layer has a range of gaps, and boundaries and dirt, and can spread aside to make room. A co-reactant can also change it, as by hydrolysing a silane's remaining ligands. So these numbers don't say whether a real film grows. No barrier in a layer has been checked against a measurement. Forty cases on layers were searched again, from another seed and with twice the effort. In r²SCAN+rVV10, 76 bound states moved by 0.06 eV on average (5% of the binding), and three were lower by 0.2 to 0.9 eV. 126 reactions' tops moved by 0.15 eV (13% of their mean distance from the gas's level): 12 were lower by 0.2 to 1.3 eV, and 14 higher by 0.2 to 1.0. So the fastest rate at 250 °C moved over a hundredfold on 17 of 75 faces. Both searches share their potentials and their rules for sites, and can miss the same path. These are calculated steps on ideal slabs, and no forecast of whether or where a film grows, even where the methods agree. A rule that we built on such steps called 22 of 50 published cases of selective deposition rightly (44%), where always saying “no selectivity” gets 25."], "members": [{"member": "bare Cu(111)", "r²SCAN+rVV10": -0.54, "rev-vdW-DF2": -0.49, "optB88-vdW": -0.71}, {"member": "bare Mo(110)", "r²SCAN+rVV10": -1.13, "rev-vdW-DF2": -0.9, "optB88-vdW": -1.14}, {"member": "bare W(110)", "r²SCAN+rVV10": -1.42, "rev-vdW-DF2": -1.13, "optB88-vdW": -1.38}]}, {"quantity": "the energy of the fastest reaction's top on the full layer, from the reactants, in eV", "methods_and_checks": ["Plane-wave PAW DFT on slabs in the DFT code. Learned potentials proposed the structures, r²SCAN+rVV10 converged them, and any other method is a single point on those. Energies have no zero-point terms. Each member has the fastest of its searched reactions, by transition-state theory at 250 °C and 10 Pa, so the sort can change along the series. A product can fall back until its by-product leaves, or until a further step uses it up, which is assumed to take a second. An H atom that splits off an arriving molecule on a metal is assumed not to return. The layer is one packing in a small periodic cell, on an ideal slab, and a missing molecule repeats in every cell. A real layer has a range of gaps, and boundaries and dirt, and can spread aside to make room. A co-reactant can also change it, as by hydrolysing a silane's remaining ligands. So these numbers don't say whether a real film grows. No barrier in a layer has been checked against a measurement. Forty cases on layers were searched again, from another seed and with twice the effort. In r²SCAN+rVV10, 76 bound states moved by 0.06 eV on average (5% of the binding), and three were lower by 0.2 to 0.9 eV. 126 reactions' tops moved by 0.15 eV (13% of their mean distance from the gas's level): 12 were lower by 0.2 to 1.3 eV, and 14 higher by 0.2 to 1.0. So the fastest rate at 250 °C moved over a hundredfold on 17 of 75 faces. Both searches share their potentials and their rules for sites, and can miss the same path. These are calculated steps on ideal slabs, and no forecast of whether or where a film grows, even where the methods agree. A rule that we built on such steps called 22 of 50 published cases of selective deposition rightly (44%), where always saying “no selectivity” gets 25."], "members": [{"member": "bare Cu(111)", "note": "AlEt₃ → C₆H₁₄Al* + H*, by C–H scission. Its top is a constrained structure, and no saddle.", "rev-vdW-DF2": 3.81, "optB88-vdW": 3.7}, {"member": "bare Mo(110)", "note": "[C₆H₅N]H* + AlEt₃ → [C₆H₅N]AlEt₂* + C₂H₆, where the inhibitor's group is in square brackets.", "r²SCAN+rVV10": 0.03, "rev-vdW-DF2": 0.21, "optB88-vdW": 0.05}, {"member": "bare W(110)", "note": "[C₆H₅N]H* + AlEt₃ → [C₆H₅N]AlEt₂* + C₂H₆, where the inhibitor's group is in square brackets.", "r²SCAN+rVV10": -0.3, "rev-vdW-DF2": -0.05, "optB88-vdW": -0.22}]}, {"quantity": "the whole precursor's adsorption energy on the layer with one molecule missing, in eV", "methods_and_checks": ["Plane-wave PAW DFT on slabs in the DFT code. Learned potentials proposed the structures, r²SCAN+rVV10 converged them, and any other method is a single point on those. Energies have no zero-point terms. Each member has the fastest of its searched reactions, by transition-state theory at 250 °C and 10 Pa, so the sort can change along the series. A product can fall back until its by-product leaves, or until a further step uses it up, which is assumed to take a second. An H atom that splits off an arriving molecule on a metal is assumed not to return. The layer is one packing in a small periodic cell, on an ideal slab, and a missing molecule repeats in every cell. A real layer has a range of gaps, and boundaries and dirt, and can spread aside to make room. A co-reactant can also change it, as by hydrolysing a silane's remaining ligands. So these numbers don't say whether a real film grows. No barrier in a layer has been checked against a measurement. Forty cases on layers were searched again, from another seed and with twice the effort. In r²SCAN+rVV10, 76 bound states moved by 0.06 eV on average (5% of the binding), and three were lower by 0.2 to 0.9 eV. 126 reactions' tops moved by 0.15 eV (13% of their mean distance from the gas's level): 12 were lower by 0.2 to 1.3 eV, and 14 higher by 0.2 to 1.0. So the fastest rate at 250 °C moved over a hundredfold on 17 of 75 faces. Both searches share their potentials and their rules for sites, and can miss the same path. These are calculated steps on ideal slabs, and no forecast of whether or where a film grows, even where the methods agree. A rule that we built on such steps called 22 of 50 published cases of selective deposition rightly (44%), where always saying “no selectivity” gets 25."], "members": [{"member": "bare Cu(111)", "r²SCAN+rVV10": -0.72, "rev-vdW-DF2": -0.63, "optB88-vdW": -0.89}, {"member": "bare Mo(110)", "r²SCAN+rVV10": -2.23, "rev-vdW-DF2": -1.86, "optB88-vdW": -1.88}, {"member": "bare W(110)", "r²SCAN+rVV10": -2.11, "rev-vdW-DF2": -1.71, "optB88-vdW": -1.74}]}, {"quantity": "the energy of the fastest reaction's top on the layer with one molecule missing, from the reactants, in eV", "methods_and_checks": ["Plane-wave PAW DFT on slabs in the DFT code. Learned potentials proposed the structures, r²SCAN+rVV10 converged them, and any other method is a single point on those. Energies have no zero-point terms. Each member has the fastest of its searched reactions, by transition-state theory at 250 °C and 10 Pa, so the sort can change along the series. A product can fall back until its by-product leaves, or until a further step uses it up, which is assumed to take a second. An H atom that splits off an arriving molecule on a metal is assumed not to return. The layer is one packing in a small periodic cell, on an ideal slab, and a missing molecule repeats in every cell. A real layer has a range of gaps, and boundaries and dirt, and can spread aside to make room. A co-reactant can also change it, as by hydrolysing a silane's remaining ligands. So these numbers don't say whether a real film grows. No barrier in a layer has been checked against a measurement. Forty cases on layers were searched again, from another seed and with twice the effort. In r²SCAN+rVV10, 76 bound states moved by 0.06 eV on average (5% of the binding), and three were lower by 0.2 to 0.9 eV. 126 reactions' tops moved by 0.15 eV (13% of their mean distance from the gas's level): 12 were lower by 0.2 to 1.3 eV, and 14 higher by 0.2 to 1.0. So the fastest rate at 250 °C moved over a hundredfold on 17 of 75 faces. Both searches share their potentials and their rules for sites, and can miss the same path. These are calculated steps on ideal slabs, and no forecast of whether or where a film grows, even where the methods agree. A rule that we built on such steps called 22 of 50 published cases of selective deposition rightly (44%), where always saying “no selectivity” gets 25."], "members": [{"member": "bare Cu(111)", "note": "AlEt₃ → C₆H₁₄Al* + H*, by C–H scission.", "r²SCAN+rVV10": 0.43, "rev-vdW-DF2": 0.68, "optB88-vdW": 0.45}, {"member": "bare Mo(110)", "note": "AlEt₃ → AlEt₂* + Et*.", "r²SCAN+rVV10": -1.78, "rev-vdW-DF2": -1.46, "optB88-vdW": -1.48}, {"member": "bare W(110)", "note": "AlEt₃ → AlEt₂* + Et*.", "r²SCAN+rVV10": -1.74, "rev-vdW-DF2": -1.39, "optB88-vdW": -1.4}]}]}